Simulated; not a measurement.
{"material": "P6/mmm YSi₂(10-10) on Fm-3m NiO(100)", "family": "metals on semiconductors and insulators", "design": {"substrate": "NiO", "film": "YSi2 P6/mmm", "fit": 1}, "method": "One abrupt interface between two stoichiometric slabs in vacuum, at 0 K, with the film strained to the substrate. Indices are on the axes of each space group's standard setting. Each crystal was relaxed beforehand in r²SCAN+rVV10 in VASP. The learned potential PET-MAD ranked its faces and endings, and with D3 chose the arrangement, and but for magnetic metals and some other magnets set the film's thinning and inner displacements and each slab's far face, which DFT holds as they are. r²SCAN+rVV10 in our DFT code (PAW, 480 eV, dipole correction) relaxed up to 6 Å on each side of the interface, and the same atoms of each slab alone, for up to three pairs of endings. The values are those of the pair with the highest work of separation less the cost of its two cuts, which is the potential's less what the bare slabs gain in DFT. Band edges are those of the unstrained bulk crystals in HSE06, plus any spin–orbit shift from r²SCAN in VASP, lined up by the atoms' potentials in each slab's middle, and followed to the interface along any field there.", "check_against_measurements": {"summary": "The barriers were compared with published measurements on 249 pairs, whatever face was measured and with a pair's two barriers related by its measured gap, and were 0.45 eV off for electrons and 0.53 for holes (root mean square), with the largest misses on wide gaps. Their differences between two substrates under one metal beat predicting none, though for electrons only narrowly without the gaps of over 5 eV, but those between two metals on one substrate didn't: they were 0.44 eV off against 0.38, though 70% of those measured at 0.2 eV or more had the right sign. The works were compared with those of 62 pairs, mostly from liquid drops on ceramics or glass and then raised by 28% (the median by which the solid metals' calculated surface energies exceed their liquids' measured surface tensions), and were 0.76 J/m² too high on average, most of all on nitrides, SiC and diamond, and their differences were worse than predicting none (1.04 against 0.54 J/m²). The dipole is unchecked. Where two metals' barriers were calculated to differ by 0.65 eV or more, the measured difference was typically a third of that, so a ranking of metals is the calculation's, and may not hold in real contacts. The 25 electron barriers that were calculated at 0.6 eV or less, with 1.5 eV or more for holes, were 0.5 eV too low on average. About a fifth of the library was added after this comparison: most of its magnets, ordered alloys and semimetals, every crystal of over 24 atoms, and those with Pr, Nd or a noble gas. Eleven electron barriers with those metals, seven of them Cr's, were then 0.77 eV off, or 0.43 without Cr on BN, which was 2.2 eV too low. Three more were stopped unfinished.", "properties": {"electron barrier": {"bar": "missed, with an error in a change of substrate of 0.63 eV, against a bar of 0.40 and 1.31 for predicting no change", "least_change_taken_as_resolved": "0.65 eV"}, "hole barrier": {"bar": "missed, with an error in a change of substrate of 0.80 eV, against a bar of 0.40 and 1.71 for predicting no change", "least_change_taken_as_resolved": "0.8 eV"}}, "failed": {"a barrier's change between two metals on one substrate": "an error of 0.44 eV, against a bar of 0.40 and 0.38 for predicting no change", "work of separation": "an error in a change of 1.04 J/m², against a bar of 0.45 and 0.54 for predicting no change"}}, "known_limit": "Against measurements of liquid metals on crystals with a gap, this method's works of separation did worse than predicting no change. They are those of ideal, clean faces, and can be many times the measured ones, above all on diamond, SiC and nitrides. Our DFT code often warns that a k-mesh, which is shifted off Γ, lacks the crystal's symmetry. For 107 bulk crystals with that warning, the HSE06 gaps were within 0.1 eV of VASP's. Its effect on the slabs is untested.", "warnings": ["HSE06 can miss a magnet's gap by over 1 eV. It makes those of iron(III)'s and chromium(III)'s oxides too wide, and those of manganese(II)'s compounds too narrow.", "Nothing tests how far the two crystals would react in time, or whether this interface could be grown. Other faces, endings or oxygen contents can give very different values."], "substrate": {"formula": "NiO", "space_group": "Fm-3m", "lattice_lengths_A": [4.149, 4.149, 4.149], "face": "(100)", "cells_in_the_ending": 1, "outer_planes_before_relaxing": "Ni₂O₂, Ni₂O₂ at 2.1 Å", "on_the_relaxed_bare_face": "each element's outermost atom lies at a depth of 0.0 Å for O and 0.0 Å for Ni", "space_group_note": "The group is that without the spins. The cell was relaxed in a magnetic order of lower symmetry.", "hse06_gap_eV": 4.63, "r2scan_rvv10_gap_without_spin_orbit_coupling_eV": 2.4, "spin_orbit_coupling_included": false, "bare_ionisation_energy_eV": 6.06, "bare_electron_affinity_eV": 1.43}, "film": {"formula": "YSi2", "space_group": "P6/mmm", "lattice_lengths_A": [4.067, 4.067, 3.975], "face": "(10-10)", "cells_in_the_ending": 1, "outer_planes_before_relaxing": "Si, Y at 1.2 Å, Si at 2.3 Å", "on_the_relaxed_bare_face": "each element's outermost atom lies at a depth of 0.0 Å for Si and 1.1 Å for Y", "note": "The lattice lengths are the unstrained crystal's, and the bare levels the strained film's.", "bare_work_function_eV": 4.68}, "fit": "2 cells of YSi₂(10-10) on 2 of NiO(100), with [1-21-3] along [01-1], in 34.4 Å² and 96 atoms; the film is strained by +4.4% and +2.0% in the plane and −2.7% along its normal", "values": {"electron_barrier_eV": 1.86, "hole_barrier_eV": 2.77, "work_of_separation_J_per_m2": 1.69, "shortest_distance_across_A": 1.84, "interface_dipole_eV": 1.39}, "standard_errors": {}, "definitions": {"electron_barrier_eV": "The substrate's conduction edge less the Fermi level.", "hole_barrier_eV": "The Fermi level less the substrate's valence edge.", "work_of_separation_J_per_m2": "The energy to part the interface into two relaxed slabs, with the film still strained.", "shortest_distance_across_A": "The shortest distance between an atom of the substrate and one of the film.", "interface_dipole_eV": "How far joining raises the film's levels against the substrate's, from where a common vacuum level puts them."}, "search": ["the learned potential PET-MAD, with D3's dispersion, relaxed 32 placings, and has a work of separation of 0.86 J/m² for this one", "NiO ends, before relaxing and in one cell of its face, in Ni₂O₂, Ni₂O₂ at 2.1 Å", "YSi₂ ends, before relaxing and in one cell of its face, in Si, Y at 1.2 Å, Si at 2.3 Å", "the potential has no spin, and was given Mg in place of Ni"], "other_endings": [], "bonding": "shortest distance across 1.84 Å (Si–O, the film's atom first); contacts within 1.17 times their covalent radii and 0.7 Å of both atoms' shortest: Si–O 5.8 per nm² at 1.84 Å, Y–O 5.8 per nm² at 2.47 Å", "magnetism": ["bulk NiO is antiferromagnetic, with 1.6 µB on Ni, which came lowest from 3 collinear starts in VASP's r²SCAN before it was relaxed, by 170 meV for each magnetic atom; longer and non-collinear orders weren't tried, and the real crystal's may differ", "in our DFT code's spheres, which differ from VASP's, its magnetic atoms nearest the interface have 1.4 µB on Ni, against 1.6 µB on Ni at the bare face; inside the slab they have 1.6 µB on Ni", "NiO's cells are counted as magnetic ones, and its slab's moments needn't cancel", "with spins started as in the bulk, the joined cell has 0.0 µB, and its parts 0.0"], "moments_of_the_structures_atoms_bohr_magnetons": [1.56, 0.06, -1.56, -0.06, 1.58, -0.03, -1.58, 0.03, 1.56, -0.0, -1.57, -0.0, 1.57, -0.0, -1.57, 0.0, 1.57, 0.0, -1.57, 0.0, 1.57, 0.0, -1.57, -0.0, 1.57, 0.0, -1.57, -0.0, 1.56, -0.01, -1.58, 0.01, 1.39, -0.04, -1.4, 0.03, 1.56, 0.06, -1.56, -0.06, 1.58, -0.03, -1.58, 0.03, 1.56, 0.0, -1.57, 0.0, 1.57, -0.0, -1.57, 0.0, 1.57, -0.0, -1.57, -0.0, 1.57, 0.0, -1.57, -0.0, 1.57, 0.0, -1.57, -0.0, 1.58, -0.01, -1.56, 0.01, 1.4, -0.03, -1.39, 0.04, 0.0, 0.0, -0.0, 0.0, 0.0, 0.0, -0.0, 0.01, -0.0, 0.0, -0.0, -0.0, -0.0, -0.0, 0.0, -0.0, -0.0, -0.0, 0.0, -0.01, 0.0, -0.0, 0.0, 0.0], "structure": {"cell_A": [[0.0, 5.862, 0.0], [-5.873, 0.0, 0.0], [0.0, 0.0, 44.8]], "symbols": "Ni O Ni O Ni O Ni O Ni O Ni O Ni O Ni O Ni O Ni O Ni O Ni O Ni O Ni O Ni O Ni O Ni O Ni O Ni O Ni O Ni O Ni O Ni O Ni O Ni O Ni O Ni O Ni O Ni O Ni O Ni O Ni O Ni O Ni O Ni O Ni O Si Y Si Si Y Si Si Y Si Si Y Si Si Y Si Si Y Si Si Y Si Si Y Si", "substrate_atoms": 72, "positions_from_the_learned_potential_A": [[-2.94, 5.84, 6.64], [-1.47, 1.44, 6.63], [-2.94, 2.91, 6.65], [-1.47, 4.37, 6.63], [-1.47, 1.44, 8.74], [-2.94, 2.91, 8.76], [-1.47, 4.37, 8.74], [-2.94, 5.84, 8.76], [-2.94, 2.91, 10.85], [-1.47, 4.37, 10.86], [-2.94, 5.84, 10.84], [-1.47, 1.44, 10.86], [-1.47, 4.37, 12.95], [-2.94, 5.84, 12.95], [-1.47, 1.44, 12.95], [-2.94, 2.91, 12.95], [-2.94, 5.84, 15.03], [-1.47, 1.45, 15.03], [-2.94, 2.91, 15.03], [-1.47, 4.38, 15.03], [-1.47, 1.45, 17.1], [-2.94, 2.92, 17.1], [-1.47, 4.38, 17.1], [-2.94, 5.85, 17.1], [-2.93, 2.92, 19.22], [-1.47, 4.38, 19.19], [-2.93, 5.85, 19.22], [-1.47, 1.45, 19.19], [-1.47, 4.38, 21.3], [-2.93, 5.85, 21.3], [-1.47, 1.45, 21.34], [-2.93, 2.92, 21.3], [-2.93, 5.85, 23.48], [-1.46, 1.45, 23.48], [-2.93, 2.92, 23.48], [-1.46, 4.38, 23.32], [-0.0, 5.84, 6.64], [-4.41, 1.44, 6.63], [-0.0, 2.91, 6.65], [-4.41, 4.37, 6.63], [-4.41, 1.44, 8.74], [-0.0, 2.91, 8.76], [-4.41, 4.37, 8.74], [-0.0, 5.84, 8.76], [-0.0, 2.91, 10.85], [-4.41, 4.37, 10.86], [-0.0, 5.84, 10.84], [-4.41, 1.44, 10.86], [-4.4, 4.37, 12.95], [-5.87, 5.84, 12.95], [-4.4, 1.44, 12.95], [-5.87, 2.91, 12.95], [-5.87, 5.84, 15.03], [-4.4, 1.45, 15.03], [-5.87, 2.91, 15.03], [-4.4, 4.38, 15.03], [-4.4, 1.45, 17.1], [-5.87, 2.92, 17.1], [-4.4, 4.38, 17.1], [-5.87, 5.85, 17.1], [-5.87, 2.92, 19.22], [-4.4, 4.38, 19.19], [-5.87, 5.85, 19.22], [-4.4, 1.45, 19.19], [-4.4, 4.38, 21.34], [-5.87, 5.85, 21.3], [-4.4, 1.45, 21.3], [-5.87, 2.92, 21.3], [-5.87, 5.85, 23.48], [-4.4, 1.45, 23.32], [-5.87, 2.92, 23.48], [-4.4, 4.38, 23.47], [-2.98, 2.94, 38.17], [-0.04, 2.94, 37.1], [-0.05, 0.02, 35.9], [-4.45, 1.47, 34.75], [-1.52, 1.48, 33.57], [-4.45, 1.48, 32.45], [-2.98, 2.95, 31.35], [-0.05, 2.94, 30.21], [-0.03, 0.0, 29.04], [-4.46, 1.49, 27.95], [-1.47, 1.45, 26.48], [-4.4, 1.44, 25.64], [-0.04, 0.01, 38.17], [-2.98, 0.01, 37.1], [-2.98, 2.95, 35.9], [-1.51, 4.4, 34.75], [-4.45, 4.41, 33.57], [-1.51, 4.41, 32.45], [-0.04, 0.02, 31.35], [-2.98, 0.01, 30.21], [-2.96, 2.93, 29.04], [-1.52, 4.42, 27.95], [-4.41, 4.39, 26.49], [-1.47, 4.37, 25.64]], "relaxed_positions_A": [[-2.94, 5.84, 6.64], [-1.47, 1.44, 6.63], [-2.94, 2.91, 6.65], [-1.47, 4.37, 6.63], [-1.47, 1.44, 8.74], [-2.94, 2.91, 8.76], [-1.47, 4.37, 8.74], [-2.94, 5.84, 8.76], [-2.94, 2.91, 10.85], [-1.47, 4.37, 10.86], [-2.94, 5.84, 10.84], [-1.47, 1.44, 10.86], [-1.47, 4.37, 12.95], [-2.94, 5.84, 12.95], [-1.47, 1.44, 12.95], [-2.94, 2.91, 12.95], [-2.94, 5.84, 15.03], [-1.47, 1.45, 15.03], [-2.94, 2.91, 15.03], [-1.47, 4.38, 15.03], [-1.47, 1.45, 17.1], [-2.94, 2.92, 17.1], [-1.47, 4.38, 17.1], [-2.94, 5.85, 17.1], [-2.94, 2.92, 19.2], [-1.47, 4.39, 19.18], [-2.94, 5.85, 19.2], [-1.47, 1.46, 19.2], [-1.47, 4.4, 21.23], [-2.94, 5.86, 21.29], [-1.47, 1.46, 21.32], [-2.94, 2.93, 21.29], [-2.94, 5.86, 23.48], [-1.47, 1.47, 23.45], [-2.94, 2.93, 23.46], [-1.47, 4.39, 23.26], [-0.0, 5.84, 6.64], [-4.41, 1.44, 6.63], [-0.0, 2.91, 6.65], [-4.41, 4.37, 6.63], [-4.41, 1.44, 8.74], [-0.0, 2.91, 8.76], [-4.41, 4.37, 8.74], [-0.0, 5.84, 8.76], [-0.0, 2.91, 10.85], [-4.41, 4.37, 10.86], [-0.0, 5.84, 10.84], [-4.41, 1.44, 10.86], [-4.4, 4.37, 12.95], [-5.87, 5.84, 12.95], [-4.4, 1.44, 12.95], [-5.87, 2.91, 12.95], [-5.87, 5.84, 15.03], [-4.4, 1.45, 15.03], [-5.87, 2.91, 15.03], [-4.4, 4.38, 15.03], [-4.4, 1.45, 17.1], [-5.87, 2.92, 17.1], [-4.4, 4.38, 17.1], [-5.87, 5.85, 17.1], [-5.87, 2.92, 19.2], [-4.4, 4.39, 19.2], [-5.87, 5.85, 19.2], [-4.4, 1.46, 19.18], [-4.4, 4.39, 21.32], [-5.87, 5.86, 21.29], [-4.4, 1.47, 21.23], [-5.87, 2.93, 21.29], [-5.87, 5.86, 23.46], [-4.4, 1.46, 23.26], [-5.87, 2.93, 23.48], [-4.41, 4.4, 23.45], [-2.97, 2.91, 37.71], [-0.03, 2.91, 36.64], [-0.04, -0.01, 35.44], [-4.44, 1.44, 34.29], [-1.5, 1.45, 33.11], [-4.44, 1.45, 31.99], [-2.97, 2.92, 30.89], [-0.03, 2.92, 29.76], [-0.03, -0.0, 28.58], [-4.42, 1.45, 27.46], [-1.47, 1.47, 25.91], [-4.41, 1.47, 25.11], [-0.03, -0.02, 37.71], [-2.97, -0.02, 36.64], [-2.97, 2.92, 35.44], [-1.5, 4.37, 34.29], [-4.44, 4.38, 33.11], [-1.5, 4.38, 31.99], [-0.03, -0.01, 30.89], [-2.97, -0.01, 29.76], [-2.97, 2.93, 28.58], [-1.49, 4.38, 27.46], [-4.41, 4.4, 25.91], [-1.48, 4.4, 25.11]], "largest_force_eV_per_A": 0.078}, "run_times": ["structure search with the learned potential PET-MAD and D3 (96 atoms): 199 s on 16 vCPUs (AMD EPYC).", "r²SCAN+rVV10 potentials and edges of a bulk crystal in our DFT code (4 atoms): 7 s on 16 vCPUs (AMD EPYC).", "HSE06 band edges of a bulk crystal in our DFT code (4 atoms): 9 s on 16 vCPUs (AMD EPYC).", "r²SCAN+rVV10 relaxation of a slab in our DFT code, 3 runs (24 to 96 atoms): 38 to 2,669 s each on 16 vCPUs (AMD EPYC).", "r²SCAN+rVV10 single point of a slab in our DFT code, 3 runs (24 to 96 atoms): 16 to 622 s each on 16 vCPUs (AMD EPYC)."]}